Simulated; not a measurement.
{"material": "P4/mmm MnPt(001) on P4mm PbTiO₃(100)", "family": "metals on semiconductors and insulators", "design": {"substrate": "PbTiO3", "film": "MnPt", "fit": 1}, "method": "One abrupt interface between two stoichiometric slabs in vacuum, at 0 K, with the film strained to the substrate. Indices are on the axes of each space group's standard setting. Each crystal was relaxed beforehand in r²SCAN+rVV10 in VASP. The learned potential PET-MAD ranked its faces and endings, and with D3 chose the arrangement, and but for magnetic metals and some other magnets set the film's thinning and inner displacements and each slab's far face, which DFT holds as they are. r²SCAN+rVV10 in our DFT code (PAW, 480 eV, dipole correction) relaxed up to 6 Å on each side of the interface, and the same atoms of each slab alone, for up to three pairs of endings. The values are those of the pair with the highest work of separation less the cost of its two cuts, which is the potential's less what the bare slabs gain in DFT. Band edges are those of the unstrained bulk crystals in HSE06, plus any spin–orbit shift from r²SCAN in VASP, lined up by the atoms' potentials in each slab's middle, and followed to the interface along any field there.", "check_against_measurements": {"summary": "The barriers were compared with published measurements on 249 pairs, whatever face was measured and with a pair's two barriers related by its measured gap, and were 0.45 eV off for electrons and 0.53 for holes (root mean square), with the largest misses on wide gaps. Their differences between two substrates under one metal beat predicting none, though for electrons only narrowly without the gaps of over 5 eV, but those between two metals on one substrate didn't: they were 0.44 eV off against 0.38, though 70% of those measured at 0.2 eV or more had the right sign. The works were compared with those of 62 pairs, mostly from liquid drops on ceramics or glass and then raised by 28% (the median by which the solid metals' calculated surface energies exceed their liquids' measured surface tensions), and were 0.76 J/m² too high on average, most of all on nitrides, SiC and diamond, and their differences were worse than predicting none (1.04 against 0.54 J/m²). The dipole is unchecked. Where two metals' barriers were calculated to differ by 0.65 eV or more, the measured difference was typically a third of that, so a ranking of metals is the calculation's, and may not hold in real contacts. The 25 electron barriers that were calculated at 0.6 eV or less, with 1.5 eV or more for holes, were 0.5 eV too low on average. About a fifth of the library was added after this comparison: most of its magnets, ordered alloys and semimetals, every crystal of over 24 atoms, and those with Pr, Nd or a noble gas. Eleven electron barriers with those metals, seven of them Cr's, were then 0.77 eV off, or 0.43 without Cr on BN, which was 2.2 eV too low. Three more were stopped unfinished.", "properties": {"electron barrier": {"bar": "missed, with an error in a change of substrate of 0.63 eV, against a bar of 0.40 and 1.31 for predicting no change", "least_change_taken_as_resolved": "0.65 eV"}, "hole barrier": {"bar": "missed, with an error in a change of substrate of 0.80 eV, against a bar of 0.40 and 1.71 for predicting no change", "least_change_taken_as_resolved": "0.8 eV"}}, "failed": {"a barrier's change between two metals on one substrate": "an error of 0.44 eV, against a bar of 0.40 and 0.38 for predicting no change", "work of separation": "an error in a change of 1.04 J/m², against a bar of 0.45 and 0.54 for predicting no change"}}, "known_limit": "Against measurements of liquid metals on crystals with a gap, this method's works of separation did worse than predicting no change. They are those of ideal, clean faces, and can be many times the measured ones, above all on diamond, SiC and nitrides.", "warnings": ["r²SCAN often makes a magnetic metal's moments too large, as it may MnPt's.", "Nothing tests how far the two crystals would react in time, or whether this interface could be grown. Other faces, endings or oxygen contents can give very different values."], "caution": "Some of these results are doubtful; see the notes after them.", "substrate": {"formula": "PbTiO3", "space_group": "P4mm", "lattice_lengths_A": [3.895, 3.895, 4.133], "face": "(100)", "cells_in_the_ending": 1, "outer_planes_before_relaxing": "TiO₂, PbO at 1.9 Å", "on_the_relaxed_bare_face": "each element's outermost atom lies at a depth of 0.0 Å for O, 0.2 Å for Ti and 1.8 Å for Pb", "hse06_gap_eV": 2.86, "r2scan_rvv10_gap_without_spin_orbit_coupling_eV": 2.0, "spin_orbit_coupling_included": true, "bare_ionisation_energy_eV": 6.12, "bare_electron_affinity_eV": 3.27}, "film": {"formula": "MnPt", "space_group": "P4/mmm", "lattice_lengths_A": [2.826, 2.826, 3.649], "face": "(001)", "cells_in_the_ending": 1, "outer_planes_before_relaxing": "Mn₂, Pt₂ at 1.8 Å", "on_the_relaxed_bare_face": "each element's outermost atom lies at a depth of 0.0 Å for Mn and 1.8 Å for Pt", "note": "The lattice lengths are the unstrained crystal's, and the bare levels the strained film's.", "bare_work_function_eV": 4.42}, "fit": "1 cell of MnPt(001) on 1 of PbTiO₃(100), with [1-10] along [010], in 16.1 Å² and 41 atoms; the film is strained by +3.4% and −2.5% in the plane and −0.5% along its normal", "values": {"electron_barrier_eV": 0.32, "hole_barrier_eV": 2.54, "work_of_separation_J_per_m2": 2.26, "shortest_distance_across_A": 1.98, "interface_dipole_eV": 0.83}, "standard_errors": {"electron_barrier_eV": 0.2, "hole_barrier_eV": 0.2, "interface_dipole_eV": 0.2}, "definitions": {"electron_barrier_eV": "The substrate's conduction edge less the Fermi level.", "hole_barrier_eV": "The Fermi level less the substrate's valence edge.", "work_of_separation_J_per_m2": "The energy to part the interface into two relaxed slabs, with the film still strained.", "shortest_distance_across_A": "The shortest distance between an atom of the substrate and one of the film.", "interface_dipole_eV": "How far joining raises the film's levels against the substrate's, from where a common vacuum level puts them.", "standard_errors": "Rough allowances for tied endings, a field in a slab, charge in r²SCAN's bands or a semimetal's gap on the k-mesh. They aren't statistical, and leave out the method's own error."}, "search": ["the learned potential PET-MAD, with D3's dispersion, relaxed 32 placings of 4 pairs of endings, and has a work of separation of 4.48 J/m² for this one", "PbTiO₃ ends, before relaxing and in one cell of its face, in TiO₂, PbO at 1.9 Å", "MnPt ends, before relaxing and in one cell of its face, in Mn₂, Pt₂ at 1.8 Å", "the potential has no spin, and was given V in place of Mn", "in the search, magnetic MnPt kept its bulk's structure throughout"], "other_endings": [], "bonding": "shortest distance across 1.98 Å (Mn–O, the film's atom first); contacts within 1.17 times their covalent radii and 0.7 Å of both atoms' shortest: Mn–O 12.4 per nm² at 1.98–2.00 Å", "magnetism": ["bulk MnPt is antiferromagnetic, with 4.0 µB on Mn, which came lowest from 6 collinear starts in VASP's r²SCAN before it was relaxed, by 72 meV for each magnetic atom; longer and non-collinear orders weren't tried, and the real crystal's may differ", "in our DFT code's spheres, which differ from VASP's, its magnetic atoms nearest the interface have 3.4 to 3.5 µB on Mn, against 4.2 µB on Mn at the bare face; inside the slab they have 4.0 µB on Mn", "MnPt's cells are counted as magnetic ones, and its slab's moments needn't cancel", "with spins started as in the bulk, the joined cell has −0.8 µB, and its parts 0.0"], "moments_of_the_structures_atoms_bohr_magnetons": [-0.0, -0.0, -0.0, 0.0, -0.0, -0.0, -0.0, -0.0, 0.0, 0.0, -0.0, 0.0, -0.01, 0.0, 0.0, -0.0, 0.0, -0.06, 0.0, 0.0, -0.0, 0.0, -0.31, 0.0, 0.02, -0.03, 0.03, 4.01, -4.01, -0.03, 0.03, 4.03, -4.03, -0.04, 0.04, 4.01, -4.01, -0.06, 0.02, 3.44, -3.54], "structure": {"cell_A": [[3.895, 0.0, 0.0], [0.0, 4.133, 0.0], [0.0, 0.0, 46.08]], "symbols": "Pb O Ti O O Pb O Ti O O Pb O Ti O O Pb O Ti O O Pb O Ti O O Pt Pt Mn Mn Pt Pt Mn Mn Pt Pt Mn Mn Pt Pt Mn Mn", "substrate_atoms": 25, "positions_from_the_learned_potential_A": [[0.01, 3.96, 6.98], [1.95, 2.58, 6.97], [1.95, 2.21, 8.82], [1.94, 0.44, 8.83], [3.89, 2.58, 8.85], [0.01, 4.12, 10.85], [1.94, 2.56, 10.82], [1.95, 2.23, 12.76], [1.95, 0.44, 12.76], [0.0, 2.54, 12.76], [0.0, 0.02, 14.7], [1.95, 2.54, 14.7], [1.95, 2.23, 16.65], [1.95, 0.44, 16.65], [0.0, 2.54, 16.65], [0.0, 0.02, 18.6], [1.95, 2.54, 18.6], [1.95, 2.24, 20.55], [1.95, 0.45, 20.57], [0.0, 2.56, 20.55], [0.01, 0.04, 22.44], [1.95, 2.54, 22.47], [1.95, 2.36, 24.48], [1.94, 0.32, 24.54], [0.0, 2.41, 24.51], [3.89, 0.32, 39.11], [1.95, 2.38, 39.11], [3.89, 2.38, 37.3], [1.95, 0.32, 37.3], [3.89, 0.32, 35.48], [1.95, 2.38, 35.48], [3.89, 2.38, 33.66], [1.95, 0.32, 33.66], [3.89, 0.32, 31.85], [1.95, 2.38, 31.85], [3.89, 2.38, 30.03], [1.95, 0.32, 30.03], [3.89, 0.32, 28.22], [1.95, 2.38, 28.22], [3.89, 2.38, 26.4], [1.95, 0.32, 26.4]], "relaxed_positions_A": [[0.01, 3.96, 6.98], [1.95, 2.58, 6.97], [1.95, 2.21, 8.82], [1.94, 0.44, 8.83], [3.89, 2.58, 8.85], [0.01, 4.12, 10.85], [1.94, 2.56, 10.82], [1.95, 2.23, 12.76], [1.95, 0.44, 12.76], [0.0, 2.54, 12.76], [0.0, 0.02, 14.7], [1.95, 2.54, 14.7], [1.95, 2.23, 16.65], [1.95, 0.44, 16.65], [0.0, 2.54, 16.65], [0.0, 0.02, 18.6], [1.95, 2.54, 18.6], [1.95, 2.24, 20.54], [1.95, 0.45, 20.57], [-0.0, 2.56, 20.55], [0.0, 0.02, 22.48], [1.95, 2.55, 22.48], [1.95, 2.23, 24.39], [1.95, 0.37, 24.54], [-0.0, 2.46, 24.5], [3.89, 0.3, 39.2], [1.95, 2.37, 39.2], [3.89, 2.37, 37.38], [1.95, 0.3, 37.38], [3.89, 0.3, 35.57], [1.95, 2.37, 35.57], [3.89, 2.37, 33.75], [1.95, 0.3, 33.75], [3.89, 0.3, 31.94], [1.95, 2.37, 31.94], [3.89, 2.37, 30.12], [1.95, 0.3, 30.12], [3.89, 0.3, 28.28], [1.95, 2.36, 28.27], [3.89, 2.39, 26.51], [1.95, 0.27, 26.52]], "largest_force_eV_per_A": 0.054}, "notes_on_the_results": {"warnings": ["The Fermi level has reached r²SCAN's own conduction band, whose carriers hold it back, so the barriers are less sure. The edges are read just behind the relaxed atoms."]}, "run_times": ["structure search with the learned potential PET-MAD and D3 (41 atoms): 128 s on 16 vCPUs (AMD EPYC).", "r²SCAN+rVV10 potentials and edges of a bulk crystal in our DFT code (5 atoms): 4 s on 16 vCPUs (AMD EPYC).", "HSE06 band edges of a bulk crystal in our DFT code (5 atoms): 10 s on 16 vCPUs (AMD EPYC).", "r²SCAN+rVV10 relaxation of a slab in our DFT code, 3 runs (16 to 41 atoms): 23 to 218 s each on 16 vCPUs (AMD EPYC, Intel Xeon).", "r²SCAN+rVV10 single point of a slab in our DFT code, 3 runs (16 to 41 atoms): 17 to 113 s each on 16 vCPUs (AMD EPYC, Intel Xeon)."]}